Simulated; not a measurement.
{"material": "P6/mmm VB₂(10-11) on P-3m1 SrMg₂N₂(0001)", "family": "metals on semiconductors and insulators", "design": {"substrate": "SrMg2N2", "film": "VB2", "fit": 1}, "method": "One abrupt interface between two stoichiometric slabs in vacuum, at 0 K, with the film strained to the substrate. Indices are on the axes of each space group's standard setting. Each crystal was relaxed beforehand in r²SCAN+rVV10 in VASP. The learned potential PET-MAD ranked its faces and endings, and with D3 chose the arrangement, and but for magnetic metals and some other magnets set the film's thinning and inner displacements and each slab's far face, which DFT holds as they are. r²SCAN+rVV10 in our DFT code (PAW, 480 eV, dipole correction) relaxed up to 6 Å on each side of the interface, and the same atoms of each slab alone, for up to three pairs of endings. The values are those of the pair with the highest work of separation less the cost of its two cuts, which is the potential's less what the bare slabs gain in DFT. Band edges are those of the unstrained bulk crystals in HSE06, plus any spin–orbit shift from r²SCAN in VASP, lined up by the atoms' potentials in each slab's middle, and followed to the interface along any field there.", "check_against_measurements": {"summary": "The barriers were compared with published measurements on 249 pairs, whatever face was measured and with a pair's two barriers related by its measured gap, and were 0.45 eV off for electrons and 0.53 for holes (root mean square), with the largest misses on wide gaps. Their differences between two substrates under one metal beat predicting none, though for electrons only narrowly without the gaps of over 5 eV, but those between two metals on one substrate didn't: they were 0.44 eV off against 0.38, though 70% of those measured at 0.2 eV or more had the right sign. The works were compared with those of 62 pairs, mostly from liquid drops on ceramics or glass and then raised by 28% (the median by which the solid metals' calculated surface energies exceed their liquids' measured surface tensions), and were 0.76 J/m² too high on average, most of all on nitrides, SiC and diamond, and their differences were worse than predicting none (1.04 against 0.54 J/m²). The dipole is unchecked. Where two metals' barriers were calculated to differ by 0.65 eV or more, the measured difference was typically a third of that, so a ranking of metals is the calculation's, and may not hold in real contacts. The 25 electron barriers that were calculated at 0.6 eV or less, with 1.5 eV or more for holes, were 0.5 eV too low on average. About a fifth of the library was added after this comparison: most of its magnets, ordered alloys and semimetals, every crystal of over 24 atoms, and those with Pr, Nd or a noble gas. Eleven electron barriers with those metals, seven of them Cr's, were then 0.77 eV off, or 0.43 without Cr on BN, which was 2.2 eV too low. Three more were stopped unfinished.", "properties": {"electron barrier": {"bar": "missed, with an error in a change of substrate of 0.63 eV, against a bar of 0.40 and 1.31 for predicting no change", "least_change_taken_as_resolved": "0.65 eV"}, "hole barrier": {"bar": "missed, with an error in a change of substrate of 0.80 eV, against a bar of 0.40 and 1.71 for predicting no change", "least_change_taken_as_resolved": "0.8 eV"}}, "failed": {"a barrier's change between two metals on one substrate": "an error of 0.44 eV, against a bar of 0.40 and 0.38 for predicting no change", "work of separation": "an error in a change of 1.04 J/m², against a bar of 0.45 and 0.54 for predicting no change"}}, "known_limit": "Against measurements of liquid metals on crystals with a gap, this method's works of separation did worse than predicting no change. They are those of ideal, clean faces, and can be many times the measured ones, above all on diamond, SiC and nitrides.", "warnings": ["Nothing tests how far the two crystals would react in time, or whether this interface could be grown. Other faces, endings or oxygen contents can give very different values."], "substrate": {"formula": "SrMg2N2", "space_group": "P-3m1", "lattice_lengths_A": [3.603, 3.603, 6.334], "face": "(0001)", "cells_in_the_ending": 1, "outer_planes_before_relaxing": "Mg, N at 0.6 Å, Sr at 2.3 Å", "on_the_relaxed_bare_face": "each element's outermost atom lies at a depth of 0.0 Å for Mg, 0.6 Å for N and 2.3 Å for Sr", "hse06_gap_eV": 2.95, "r2scan_rvv10_gap_without_spin_orbit_coupling_eV": 2.42, "spin_orbit_coupling_included": true, "bare_ionisation_energy_eV": 3.93, "bare_electron_affinity_eV": 0.99}, "film": {"formula": "VB2", "space_group": "P6/mmm", "lattice_lengths_A": [2.986, 2.986, 3.008], "face": "(10-11)", "cells_in_the_ending": 1, "outer_planes_before_relaxing": "B, V at 0.3 Å, B at 0.7 Å, B at 2.0 Å", "on_the_relaxed_bare_face": "each element's outermost atom lies at a depth of 0.0 Å for B and 0.4 Å for V", "note": "The lattice lengths are the unstrained crystal's, and the bare levels the strained film's.", "bare_work_function_eV": 4.72}, "fit": "8 cells of VB₂(10-11) on 9 of SrMg₂N₂(0001), with [1-210] along [1-100], in 101.2 Å² and 279 atoms; the film is strained by +4.5% and +2.2% in the plane and −0.9% along its normal", "values": {"electron_barrier_eV": 2.25, "hole_barrier_eV": 0.7, "work_of_separation_J_per_m2": 1.08, "shortest_distance_across_A": 2.35, "interface_dipole_eV": 1.49}, "standard_errors": {}, "definitions": {"electron_barrier_eV": "The substrate's conduction edge less the Fermi level.", "hole_barrier_eV": "The Fermi level less the substrate's valence edge.", "work_of_separation_J_per_m2": "The energy to part the interface into two relaxed slabs, with the film still strained.", "shortest_distance_across_A": "The shortest distance between an atom of the substrate and one of the film.", "interface_dipole_eV": "How far joining raises the film's levels against the substrate's, from where a common vacuum level puts them."}, "search": ["the learned potential PET-MAD, with D3's dispersion, relaxed 32 placings, and has a work of separation of 1.48 J/m² for this one", "SrMg₂N₂ ends, before relaxing and in one cell of its face, in Mg, N at 0.6 Å, Sr at 2.3 Å", "VB₂ ends, before relaxing and in one cell of its face, in B, V at 0.3 Å, B at 0.7 Å, B at 2.0 Å"], "other_endings": [], "bonding": "shortest distance across 2.35 Å (B–Mg, the film's atom first); contacts within 1.17 times their covalent radii and 0.7 Å of both atoms' shortest: B–Mg 4.0 per nm² at 2.35–2.59 Å, V–Mg 7.9 per nm² at 2.82–3.16 Å", "structure": {"cell_A": [[0.0, 6.24, 0.0], [-16.212, -3.12, 0.0], [0.0, 0.0, 43.2]], "symbols": "Mg N Sr N Mg Mg N Sr N Mg Mg N Sr N Mg Mg N Sr N Mg Mg N Sr N Mg Mg N Sr N Mg Mg N Sr N Mg Mg N Sr N Mg Mg N Sr N Mg Mg N Sr N Mg Mg N Sr N Mg Mg N Sr N Mg Mg N Sr N Mg Mg N Sr N Mg Mg N Sr N Mg Mg N Sr N Mg Mg N Sr N Mg Mg N Sr N Mg Mg N Sr N Mg Mg N Sr N Mg Mg N Sr N Mg Mg N Sr N Mg Mg N Sr N Mg Mg N Sr N Mg Mg N Sr N Mg Mg N Sr N Mg Mg N Sr N Mg B V B B V B B V B B V B B V B B V B B V B B V B B V B B V B B V B B V B B V B B V B B V B B V B B V B B V B B V B B V B B V B B V B B V B B V B B V B B V B B V B B V B B V B B V B B V B B V B B V B B V B B V B B V B B V B B V B B V B B V B B V B B V B B V B B V B B V B B V B B V B B V B", "substrate_atoms": 135, "positions_from_the_learned_potential_A": [[-12.61, 1.04, 6.63], [-14.41, 2.08, 7.21], [-14.4, 0.01, 8.98], [-12.61, 1.04, 10.77], [-14.41, 2.08, 11.32], [-12.61, 1.04, 12.97], [-14.41, 2.08, 13.54], [-14.41, -0.0, 15.31], [-12.61, 1.04, 17.09], [-14.41, 2.08, 17.65], [-12.61, 1.04, 19.32], [-14.41, 2.07, 19.84], [-14.4, 0.01, 21.69], [-12.62, 1.01, 23.46], [-14.42, 2.08, 24.17], [-9.01, 1.04, 6.63], [-10.81, 2.08, 7.21], [-10.8, 0.01, 8.98], [-9.0, 1.04, 10.77], [-10.81, 2.08, 11.32], [-9.01, 1.04, 12.97], [-10.81, 2.08, 13.54], [-10.81, -0.0, 15.31], [-9.01, 1.04, 17.09], [-10.81, 2.08, 17.65], [-9.0, 1.04, 19.33], [-10.81, 2.07, 19.83], [-10.82, 0.01, 21.66], [-9.01, 1.06, 23.32], [-10.8, 2.09, 24.08], [-10.81, -2.08, 6.63], [-12.61, -1.04, 7.21], [-12.6, 3.13, 8.98], [-10.81, 4.16, 10.77], [-12.61, -1.04, 11.32], [-10.81, -2.08, 12.97], [-12.61, -1.04, 13.54], [-12.61, 3.12, 15.31], [-10.81, -2.08, 17.09], [-12.61, -1.04, 17.65], [-10.81, 4.16, 19.34], [-12.61, -1.03, 19.85], [-12.61, 3.1, 21.7], [-10.81, 4.15, 23.22], [-12.57, -1.07, 24.06], [-5.4, 1.04, 6.63], [-7.21, 2.08, 7.21], [-7.2, 0.01, 8.98], [-5.4, 1.04, 10.77], [-7.21, 2.08, 11.32], [-5.4, 1.04, 12.97], [-7.21, 2.08, 13.54], [-7.21, -0.0, 15.31], [-5.4, 1.04, 17.09], [-7.21, 2.08, 17.65], [-5.4, 1.04, 19.33], [-7.2, 2.08, 19.84], [-7.2, 0.01, 21.69], [-5.38, 1.02, 23.41], [-7.15, 2.07, 24.12], [-7.21, 4.16, 6.63], [-9.01, -1.04, 7.21], [-9.0, 3.13, 8.98], [-7.2, 4.16, 10.77], [-9.01, -1.04, 11.32], [-7.21, 4.16, 12.97], [-9.01, -1.04, 13.54], [-9.01, 3.12, 15.31], [-7.21, 4.16, 17.09], [-9.01, -1.04, 17.65], [-7.21, 4.16, 19.33], [-9.0, -1.03, 19.84], [-9.0, 3.11, 21.69], [-7.21, 4.16, 23.3], [-9.07, -1.03, 23.98], [-1.8, 1.04, 6.63], [-3.6, 2.08, 7.21], [-3.59, 0.01, 8.98], [-1.8, 1.04, 10.77], [-3.6, 2.08, 11.32], [-1.8, 1.04, 12.97], [-3.6, 2.08, 13.54], [-3.6, -0.0, 15.31], [-1.8, 1.04, 17.09], [-3.6, 2.08, 17.65], [-1.8, 1.04, 19.34], [-3.61, 2.08, 19.84], [-3.62, -0.01, 21.7], [-1.79, 1.04, 23.24], [-3.55, 2.07, 24.07], [-3.6, 4.16, 6.63], [-5.4, 5.2, 7.21], [-5.39, 3.13, 8.98], [-3.6, 4.16, 10.77], [-5.4, 5.2, 11.32], [-3.6, 4.16, 12.97], [-5.4, 5.2, 13.54], [-5.4, 3.12, 15.31], [-3.6, 4.16, 17.09], [-5.4, 5.2, 17.65], [-3.61, 4.16, 19.33], [-5.4, -1.04, 19.84], [-5.4, 3.12, 21.71], [-3.64, 4.15, 23.36], [-5.47, -1.05, 24.13], [-14.41, -2.08, 6.63], [-0.0, 2.08, 7.21], [-16.2, -3.11, 8.98], [-14.41, -2.08, 10.77], [-0.0, 2.08, 11.32], [-14.41, -2.08, 12.97], [-0.0, 2.08, 13.54], [0.0, 0.0, 15.31], [-14.41, -2.08, 17.09], [-0.0, 2.08, 17.65], [-14.41, -2.08, 19.34], [-16.21, -1.03, 19.84], [-16.2, 3.11, 21.69], [-14.38, -2.09, 23.29], [-16.15, -1.06, 24.01], [-0.0, 4.16, 6.63], [-1.8, 5.2, 7.21], [-1.79, 3.13, 8.98], [-16.21, 1.04, 10.77], [-1.8, 5.2, 11.32], [-0.0, 4.16, 12.97], [-1.8, 5.2, 13.54], [-1.8, 3.12, 15.31], [-0.0, 4.16, 17.09], [-1.8, 5.2, 17.65], [-0.0, 4.16, 19.33], [-1.8, 5.2, 19.84], [-1.8, 3.12, 21.69], [-0.01, 4.18, 23.38], [-1.86, 5.24, 24.06], [-1.78, 2.09, 36.57], [-4.17, 2.09, 36.19], [-2.41, 0.53, 36.19], [-3.52, 0.53, 34.7], [-1.77, 2.09, 34.33], [-4.08, 2.09, 34.05], [-1.17, 0.53, 32.74], [-3.46, 0.53, 32.43], [-1.72, 2.09, 32.11], [-2.88, 2.09, 30.81], [-1.13, 0.53, 30.5], [-3.43, 0.53, 30.17], [-0.52, 2.09, 28.89], [-2.84, 2.09, 28.6], [-1.08, 0.52, 28.23], [-2.19, 0.53, 26.79], [-0.46, 2.09, 26.8], [-2.8, 2.09, 26.38], [-5.84, 3.65, 36.57], [-8.22, 3.65, 36.19], [-6.47, 2.09, 36.19], [-7.57, 2.09, 34.7], [-5.82, 3.65, 34.33], [-8.13, 3.65, 34.05], [-5.22, 2.09, 32.74], [-7.52, 2.09, 32.43], [-5.78, 3.65, 32.11], [-6.93, 3.65, 30.81], [-5.18, 2.09, 30.49], [-7.48, 2.09, 30.17], [-4.57, 3.66, 28.86], [-6.88, 3.65, 28.58], [-5.14, 2.1, 28.2], [-6.26, 2.1, 26.75], [-4.48, 3.65, 26.7], [-6.86, 3.65, 26.29], [-1.78, 5.21, 36.57], [-4.17, 5.21, 36.19], [-2.41, 3.65, 36.19], [-3.52, 3.65, 34.7], [-1.77, 5.21, 34.33], [-4.08, 5.21, 34.05], [-1.17, 3.65, 32.74], [-3.46, 3.65, 32.43], [-1.72, 5.21, 32.11], [-2.88, 5.21, 30.81], [-1.13, 3.65, 30.5], [-3.43, 3.65, 30.17], [-0.52, 5.21, 28.87], [-2.83, 5.22, 28.58], [-1.09, 3.65, 28.24], [-2.19, 3.65, 26.79], [-0.45, 5.2, 26.73], [-2.79, 5.21, 26.37], [-5.84, 0.53, 36.57], [-8.22, 0.53, 36.19], [-6.47, -1.03, 36.19], [-7.57, -1.03, 34.7], [-5.82, 0.53, 34.33], [-8.13, 0.53, 34.05], [-5.22, 5.21, 32.74], [-7.52, -1.03, 32.43], [-5.78, 0.53, 32.11], [-6.93, 0.53, 30.81], [-5.18, 5.21, 30.49], [-7.48, -1.03, 30.18], [-4.58, 0.54, 28.86], [-6.88, 0.54, 28.59], [-5.14, 5.21, 28.2], [-6.24, -1.03, 26.73], [-4.5, 0.55, 26.7], [-6.88, 0.53, 26.35], [-9.89, 2.09, 36.57], [-12.28, 2.09, 36.19], [-10.52, 0.53, 36.19], [-11.62, 0.53, 34.7], [-9.88, 2.09, 34.33], [-12.19, 2.09, 34.05], [-9.28, 0.53, 32.74], [-11.57, 0.53, 32.43], [-9.83, 2.09, 32.11], [-10.98, 2.09, 30.81], [-9.24, 0.53, 30.5], [-11.54, 0.53, 30.17], [-8.63, 2.09, 28.87], [-10.94, 2.09, 28.6], [-9.2, 0.53, 28.23], [-10.3, 0.52, 26.78], [-8.57, 2.07, 26.74], [-10.91, 2.1, 26.43], [-9.89, -1.03, 36.57], [-12.28, -1.03, 36.19], [-10.52, 3.65, 36.19], [-11.62, 3.65, 34.7], [-9.88, -1.03, 34.33], [-12.19, -1.03, 34.05], [-9.28, 3.65, 32.74], [-11.57, 3.65, 32.43], [-9.83, -1.03, 32.11], [-10.98, -1.03, 30.81], [-9.24, 3.65, 30.5], [-11.54, 3.65, 30.17], [-8.62, -1.03, 28.89], [-10.94, -1.02, 28.58], [-9.19, 3.65, 28.23], [-10.29, 3.66, 26.78], [-8.54, -1.03, 26.79], [-10.89, -1.03, 26.3], [-13.94, 0.53, 36.57], [-0.12, 3.65, 36.19], [-14.57, -1.03, 36.19], [-15.68, -1.03, 34.7], [-13.93, 0.53, 34.33], [-0.03, 3.65, 34.05], [-13.33, -1.03, 32.74], [-15.62, -1.03, 32.43], [-13.88, 0.53, 32.11], [-15.03, 0.53, 30.81], [-13.29, -1.02, 30.49], [-15.58, -1.03, 30.18], [-12.68, 0.54, 28.85], [-14.98, 0.53, 28.58], [-13.24, -1.02, 28.19], [-14.35, -1.02, 26.74], [-12.61, 0.56, 26.66], [-14.99, 0.52, 26.35], [-13.94, -2.59, 36.57], [-0.12, 0.53, 36.19], [-14.57, 2.09, 36.19], [-15.68, 2.09, 34.7], [-13.93, -2.59, 34.33], [-0.03, 0.53, 34.05], [-13.33, 2.09, 32.74], [-15.62, 2.09, 32.43], [-13.88, -2.59, 32.11], [-15.03, -2.59, 30.81], [-13.29, 2.09, 30.49], [-15.58, 2.09, 30.17], [-12.68, 3.66, 28.86], [-14.99, -2.59, 28.58], [-13.25, 2.09, 28.2], [-14.36, 2.1, 26.75], [-12.6, 3.65, 26.74], [-14.99, -2.58, 26.3]], "relaxed_positions_A": [[-12.61, 1.04, 6.63], [-14.41, 2.08, 7.21], [-14.4, 0.01, 8.98], [-12.61, 1.04, 10.77], [-14.41, 2.08, 11.32], [-12.61, 1.04, 12.97], [-14.41, 2.08, 13.54], [-14.41, 0.0, 15.31], [-12.61, 1.04, 17.09], [-14.41, 2.08, 17.65], [-12.61, 1.04, 19.3], [-14.41, 2.07, 19.86], [-14.4, 0.01, 21.66], [-12.61, 1.02, 23.55], [-14.42, 2.11, 24.13], [-9.01, 1.04, 6.63], [-10.81, 2.08, 7.21], [-10.8, 0.01, 8.98], [-9.0, 1.04, 10.77], [-10.81, 2.08, 11.32], [-9.01, 1.04, 12.97], [-10.81, 2.08, 13.54], [-10.81, 0.0, 15.31], [-9.01, 1.04, 17.09], [-10.81, 2.08, 17.65], [-9.0, 1.04, 19.31], [-10.81, 2.07, 19.86], [-10.82, 0.01, 21.63], [-8.99, 1.08, 23.39], [-10.79, 2.11, 24.05], [-10.81, -2.08, 6.63], [-12.61, -1.04, 7.21], [-12.6, 3.13, 8.98], [-10.81, 4.16, 10.77], [-12.61, -1.04, 11.32], [-10.81, -2.08, 12.97], [-12.61, -1.04, 13.54], [-12.61, 3.12, 15.31], [-10.81, -2.08, 17.09], [-12.61, -1.04, 17.65], [-10.81, 4.16, 19.33], [-12.61, -1.03, 19.88], [-12.62, 3.11, 21.66], [-10.84, 4.17, 23.24], [-12.6, -1.06, 24.03], [-5.4, 1.04, 6.63], [-7.21, 2.08, 7.21], [-7.2, 0.01, 8.98], [-5.4, 1.04, 10.77], [-7.21, 2.08, 11.32], [-5.4, 1.04, 12.97], [-7.21, 2.08, 13.54], [-7.21, 0.0, 15.31], [-5.4, 1.04, 17.09], [-7.21, 2.08, 17.65], [-5.4, 1.04, 19.32], [-7.2, 2.08, 19.87], [-7.2, 0.0, 21.68], [-5.35, 1.01, 23.45], [-7.14, 2.09, 24.09], [-7.21, 4.16, 6.63], [-9.01, -1.04, 7.21], [-9.0, 3.13, 8.98], [-7.2, 4.16, 10.77], [-9.01, -1.04, 11.32], [-7.21, 4.16, 12.97], [-9.01, -1.04, 13.54], [-9.01, 3.12, 15.31], [-7.21, 4.16, 17.09], [-9.01, -1.04, 17.65], [-7.21, 4.16, 19.32], [-9.01, -1.03, 19.88], [-9.01, 3.12, 21.66], [-7.24, 4.17, 23.34], [-9.1, -1.03, 23.99], [-1.8, 1.04, 6.63], [-3.6, 2.08, 7.21], [-3.59, 0.01, 8.98], [-1.8, 1.04, 10.77], [-3.6, 2.08, 11.32], [-1.8, 1.04, 12.97], [-3.6, 2.08, 13.54], [-3.6, 0.0, 15.31], [-1.8, 1.04, 17.09], [-3.6, 2.08, 17.65], [-1.8, 1.04, 19.33], [-3.61, 2.08, 19.88], [-3.61, -0.0, 21.67], [-1.77, 1.05, 23.24], [-3.54, 2.06, 24.03], [-3.6, 4.16, 6.63], [-5.4, 5.2, 7.21], [-5.39, 3.13, 8.98], [-3.6, 4.16, 10.77], [-5.4, 5.2, 11.32], [-3.6, 4.16, 12.97], [-5.4, 5.2, 13.54], [-5.4, 3.12, 15.31], [-3.6, 4.16, 17.09], [-5.4, 5.2, 17.65], [-3.6, 4.16, 19.32], [-5.4, -1.04, 19.88], [-5.41, 3.13, 21.67], [-3.66, 4.14, 23.42], [-5.47, -1.06, 24.11], [-14.41, -2.08, 6.63], [-0.0, 2.08, 7.21], [-16.2, -3.11, 8.98], [-14.41, -2.08, 10.77], [0.0, 2.08, 11.32], [-14.41, -2.08, 12.97], [0.0, 2.08, 13.54], [0.0, 0.0, 15.31], [-14.41, -2.08, 17.09], [0.0, 2.08, 17.65], [-14.41, -2.08, 19.32], [-16.21, -1.03, 19.88], [-16.2, 3.11, 21.65], [-14.38, -2.09, 23.28], [-16.15, -1.08, 23.98], [-0.0, 4.16, 6.63], [-1.8, 5.2, 7.21], [-1.79, 3.13, 8.98], [-16.21, 1.04, 10.77], [-1.8, 5.2, 11.32], [0.0, 4.16, 12.97], [-1.8, 5.2, 13.54], [-1.8, 3.12, 15.31], [0.0, 4.16, 17.09], [-1.8, 5.2, 17.65], [-0.0, 4.16, 19.31], [-1.8, 5.19, 19.87], [-1.8, 3.12, 21.65], [-0.02, 4.19, 23.45], [-1.86, 5.24, 24.04], [-1.76, 2.09, 36.55], [-4.15, 2.09, 36.17], [-2.39, 0.53, 36.17], [-3.5, 0.53, 34.68], [-1.75, 2.09, 34.31], [-4.06, 2.09, 34.03], [-1.15, 0.53, 32.72], [-3.44, 0.53, 32.41], [-1.7, 2.09, 32.09], [-2.86, 2.09, 30.79], [-1.12, 0.53, 30.49], [-3.42, 0.53, 30.15], [-0.52, 2.09, 28.87], [-2.86, 2.09, 28.57], [-1.09, 0.52, 28.19], [-2.2, 0.53, 26.73], [-0.48, 2.08, 26.76], [-2.79, 2.09, 26.35], [-5.82, 3.65, 36.55], [-8.2, 3.65, 36.17], [-6.45, 2.09, 36.17], [-7.55, 2.09, 34.68], [-5.8, 3.65, 34.31], [-8.11, 3.65, 34.03], [-5.2, 2.09, 32.72], [-7.5, 2.09, 32.41], [-5.76, 3.65, 32.09], [-6.91, 3.65, 30.79], [-5.17, 2.09, 30.47], [-7.47, 2.09, 30.15], [-4.57, 3.66, 28.84], [-6.88, 3.63, 28.55], [-5.14, 2.1, 28.17], [-6.27, 2.1, 26.71], [-4.5, 3.66, 26.66], [-6.86, 3.66, 26.26], [-1.76, 5.21, 36.55], [-4.15, 5.21, 36.17], [-2.39, 3.65, 36.17], [-3.5, 3.65, 34.68], [-1.75, 5.21, 34.31], [-4.06, 5.21, 34.03], [-1.15, 3.65, 32.72], [-3.44, 3.65, 32.41], [-1.7, 5.21, 32.09], [-2.86, 5.21, 30.79], [-1.12, 3.65, 30.49], [-3.42, 3.65, 30.15], [-0.52, 5.21, 28.86], [-2.84, 5.22, 28.55], [-1.09, 3.65, 28.2], [-2.19, 3.65, 26.74], [-0.46, 5.19, 26.7], [-2.79, 5.21, 26.34], [-5.82, 0.53, 36.55], [-8.2, 0.53, 36.17], [-6.45, -1.03, 36.17], [-7.55, -1.03, 34.68], [-5.8, 0.53, 34.31], [-8.11, 0.53, 34.03], [-5.2, 5.21, 32.72], [-7.5, -1.03, 32.41], [-5.76, 0.53, 32.09], [-6.91, 0.53, 30.79], [-5.17, 5.21, 30.47], [-7.47, -1.03, 30.15], [-4.58, 0.53, 28.84], [-6.88, 0.54, 28.56], [-5.14, 5.21, 28.16], [-6.26, -1.03, 26.71], [-4.53, 0.56, 26.66], [-6.88, 0.53, 26.33], [-9.87, 2.09, 36.55], [-12.26, 2.09, 36.17], [-10.5, 0.53, 36.17], [-11.6, 0.53, 34.68], [-9.86, 2.09, 34.31], [-12.17, 2.09, 34.03], [-9.26, 0.53, 32.72], [-11.55, 0.53, 32.41], [-9.81, 2.09, 32.09], [-10.96, 2.09, 30.79], [-9.22, 0.53, 30.48], [-11.53, 0.53, 30.14], [-8.63, 2.09, 28.85], [-10.95, 2.09, 28.56], [-9.2, 0.52, 28.2], [-10.31, 0.51, 26.73], [-8.59, 2.06, 26.7], [-10.9, 2.09, 26.4], [-9.87, -1.03, 36.55], [-12.26, -1.03, 36.17], [-10.5, 3.65, 36.17], [-11.6, 3.65, 34.68], [-9.86, -1.03, 34.31], [-12.17, -1.03, 34.03], [-9.26, 3.65, 32.72], [-11.55, 3.65, 32.41], [-9.81, -1.03, 32.09], [-10.96, -1.03, 30.79], [-9.23, 3.65, 30.48], [-11.53, 3.65, 30.15], [-8.62, -1.03, 28.86], [-10.95, -1.03, 28.55], [-9.19, 3.65, 28.19], [-10.29, 3.65, 26.72], [-8.56, -1.03, 26.76], [-10.87, -1.04, 26.25], [-13.92, 0.53, 36.55], [-0.1, 3.65, 36.17], [-14.55, -1.03, 36.17], [-15.66, -1.03, 34.68], [-13.91, 0.53, 34.31], [-0.01, 3.65, 34.03], [-13.31, -1.03, 32.72], [-15.6, -1.03, 32.41], [-13.86, 0.53, 32.09], [-15.01, 0.53, 30.79], [-13.28, -1.03, 30.47], [-15.58, -1.03, 30.16], [-12.68, 0.53, 28.83], [-14.99, 0.53, 28.56], [-13.24, -1.02, 28.15], [-14.36, -1.03, 26.69], [-12.62, 0.56, 26.61], [-14.99, 0.52, 26.32], [-13.92, -2.59, 36.55], [-0.1, 0.53, 36.17], [-14.55, 2.09, 36.17], [-15.66, 2.09, 34.68], [-13.91, -2.59, 34.31], [-0.01, 0.53, 34.03], [-13.31, 2.09, 32.72], [-15.6, 2.09, 32.41], [-13.86, -2.59, 32.09], [-15.01, -2.59, 30.79], [-13.27, 2.09, 30.47], [-15.58, 2.09, 30.15], [-12.68, 3.65, 28.84], [-14.99, -2.59, 28.55], [-13.26, 2.09, 28.17], [-14.38, 2.1, 26.72], [-12.62, 3.65, 26.69], [-14.99, -2.58, 26.27]], "largest_force_eV_per_A": 0.013}, "run_times": ["structure search with the learned potential PET-MAD and D3 (279 atoms): 317 s on 16 vCPUs (AMD EPYC).", "r²SCAN+rVV10 potentials and edges of a bulk crystal in our DFT code (5 atoms): 6 s on 16 vCPUs (AMD EPYC).", "HSE06 band edges of a bulk crystal in our DFT code (5 atoms): 9 s on 16 vCPUs (Intel Xeon).", "r²SCAN+rVV10 relaxation of a slab in our DFT code, 3 runs (135 to 279 atoms): 166 to 1,836 s each on 16 vCPUs (AMD EPYC, Intel Xeon).", "r²SCAN+rVV10 single point of a slab in our DFT code, 3 runs (135 to 279 atoms): 85 to 599 s each on 16 vCPUs (AMD EPYC, Intel Xeon)."]}